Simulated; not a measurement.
{"series": "180° walls in monolayers of CuInP₂S₆'s type, with Cu, Al and X", "what_changes": "the element X", "about": "These values are gathered from the members' own records, and the series may have further members that aren't given here. A pair of members is compared in the methods that have both. The methods disagree on it if two put it in opposite orders, each by more than any stated margin, and it's otherwise too close to tell if one is within that margin. Signs are counted likewise. A percentage is null where the mean size is within the margin. Agreement between methods doesn't show that they're right.", "quantities": [{"quantity": "the lower wall's energy in the wider stripes, in meV/Å", "methods_and_checks": ["Plane-wave PAW DFT in VASP, for free-standing layers with static nuclei, each in its method's own structure. Each layer's type of structure is assumed, and it may never have been made in that form. These walls weren't checked against measurements."], "members": [{"member": "CuAlP₂Se₆", "note": "Its own record lists a doubt.", "r²SCAN+rVV10": -14.28, "PBEsol": -15.32}, {"member": "CuAlP₂S₆", "r²SCAN+rVV10": -16.69, "PBEsol": -17.1, "LDA": -17.74}], "agreement": {"margin": 0.1, "all methods": {"on_each_member's_sign": {"agree": 2, "disagree": 0}, "on_each_pair's_order": {"agree": 1, "disagree": 0}}, "PBEsol against r²SCAN+rVV10": {"on_each_member's_sign": {"agree": 2, "disagree": 0}, "on_each_pair's_order": {"agree": 1, "disagree": 0}, "mean_difference": -0.725, "mean_absolute_difference_as_percent_of_the_mean_size": 4.7, "mean_absolute_difference_in_changes_between_members_as_percent_of_their_mean_size": 26.1}}}]}